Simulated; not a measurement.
{"series": "Adsorption of compounds of Hf on aminated monoclinic HfO₂(001), with 3.8 bridging NH₂ and 3.8 bridging OH per nm²", "what_changes": "the ligands", "about": "These values are gathered from the members' own records, and the series may have further members that aren't given here. A pair of members is compared in the methods that have both. The methods disagree on it if two put it in opposite orders, each by more than any stated margin, and it's otherwise too close to tell if one is within that margin. Signs are counted likewise. A percentage is null where the mean size is within the margin. Agreement between methods doesn't show that they're right.", "quantities": [{"quantity": "adsorption energy, in eV", "methods_and_checks": ["Plane-wave PAW DFT, with one adsorbate in a periodic slab's cell. A learned potential proposed the poses, r²SCAN+rVV10 relaxed the best, and the other functionals took its lowest structure, which they relaxed again on metals and left as it was elsewhere, so another form may be lower in them. Each value is for the lowest structure found in which the adsorbate stays whole, counted from the clean slab and the free adsorbate, and is negative for binding. A member that reacted in every start, or in effect in its lowest structure, is missing. Reactions weren't searched for and no barrier was calculated, so a member with no remark on a lower product may be only metastable too. Members can also differ in their cell, as each one's coverage shows, and unlike surfaces in their slab's thickness and in how fully they're ended."], "members": [{"member": "HfCl4", "note": "0.9 per nm²; Hf bonded to the surface's O at 2.05 Å, hydrogen-bonded; counted from a metastable form of the clean slab; its class is unchecked against measurements", "r²SCAN+rVV10": -2.4, "rev-vdW-DF2": -1.94, "RPBE-D3": -1.81, "HSE06-D3": -2.65, "ωB97M-V": -2.6}, {"member": "Hf(NMe2)4", "note": "0.9 per nm²; Hf bonded to the surface's O at 2.12 Å; counted from a metastable form of the clean slab; the search also met a lower product of a reaction, at -2.02 eV in r²SCAN+rVV10; its class is unchecked against measurements", "r²SCAN+rVV10": -1.55, "rev-vdW-DF2": -0.96, "RPBE-D3": -1.14, "HSE06-D3": -1.67, "ωB97M-V": -1.86}, {"member": "HfCp(NMe2)3", "note": "0.9 per nm²; hydrogen-bonded; counted from a metastable form of the clean slab; its class is unchecked against measurements", "r²SCAN+rVV10": -1.09, "rev-vdW-DF2": -0.89, "RPBE-D3": -1.15, "HSE06-D3": -1.29, "ωB97M-V": -1.2}], "agreement": {"margin": 0.05, "all methods": {"on_each_member's_sign": {"agree": 3, "disagree": 0}, "on_each_pair's_order": {"agree": 2, "disagree": 0, "too_close_to_tell": 1}}, "rev-vdW-DF2 against r²SCAN+rVV10": {"on_each_member's_sign": {"agree": 3, "disagree": 0}, "on_each_pair's_order": {"agree": 3, "disagree": 0}, "mean_difference": 0.417, "mean_absolute_difference_as_percent_of_the_mean_size": 24.8, "mean_absolute_difference_in_changes_between_members_as_percent_of_their_mean_size": 29.8}, "RPBE-D3 against r²SCAN+rVV10": {"on_each_member's_sign": {"agree": 3, "disagree": 0}, "on_each_pair's_order": {"agree": 2, "disagree": 0, "too_close_to_tell": 1}, "mean_difference": 0.313, "mean_absolute_difference_as_percent_of_the_mean_size": 21.0, "mean_absolute_difference_in_changes_between_members_as_percent_of_their_mean_size": 49.6}, "HSE06-D3 against r²SCAN+rVV10": {"on_each_member's_sign": {"agree": 3, "disagree": 0}, "on_each_pair's_order": {"agree": 3, "disagree": 0}, "mean_difference": -0.19, "mean_absolute_difference_as_percent_of_the_mean_size": 11.3, "mean_absolute_difference_in_changes_between_members_as_percent_of_their_mean_size": 9.9}, "ωB97M-V against r²SCAN+rVV10": {"on_each_member's_sign": {"agree": 3, "disagree": 0}, "on_each_pair's_order": {"agree": 3, "disagree": 0}, "mean_difference": -0.207, "mean_absolute_difference_as_percent_of_the_mean_size": 12.3, "mean_absolute_difference_in_changes_between_members_as_percent_of_their_mean_size": 15.3}}}]}